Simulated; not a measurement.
{"material": "Fm-3m Ag(111) on I-42d ZnGeP₂(110)", "family": "metals on semiconductors and insulators", "design": {"substrate": "ZnGeP2", "film": "Ag", "fit": 1}, "method": "One abrupt interface between two stoichiometric slabs in vacuum, at 0 K, with the film strained to the substrate. Indices are on the axes of each space group's standard setting. Each crystal was relaxed beforehand in r²SCAN+rVV10 in VASP. The learned potential PET-MAD ranked its faces and endings, and with D3 chose the arrangement, and but for magnetic metals and some other magnets set the film's thinning and inner displacements and each slab's far face, which DFT holds as they are. r²SCAN+rVV10 in our DFT code (PAW, 480 eV, dipole correction) relaxed up to 6 Å on each side of the interface, and the same atoms of each slab alone, for up to three pairs of endings. The values are those of the pair with the highest work of separation less the cost of its two cuts, which is the potential's less what the bare slabs gain in DFT. Band edges are those of the unstrained bulk crystals in HSE06, plus any spin–orbit shift from r²SCAN in VASP, lined up by the atoms' potentials in each slab's middle, and followed to the interface along any field there.", "check_against_measurements": {"summary": "The barriers were compared with published measurements on 249 pairs, whatever face was measured and with a pair's two barriers related by its measured gap, and were 0.45 eV off for electrons and 0.53 for holes (root mean square), with the largest misses on wide gaps. Their differences between two substrates under one metal beat predicting none, though for electrons only narrowly without the gaps of over 5 eV, but those between two metals on one substrate didn't: they were 0.44 eV off against 0.38, though 70% of those measured at 0.2 eV or more had the right sign. The works were compared with those of 62 pairs, mostly from liquid drops on ceramics or glass and then raised by 28% (the median by which the solid metals' calculated surface energies exceed their liquids' measured surface tensions), and were 0.76 J/m² too high on average, most of all on nitrides, SiC and diamond, and their differences were worse than predicting none (1.04 against 0.54 J/m²). The dipole is unchecked. Where two metals' barriers were calculated to differ by 0.65 eV or more, the measured difference was typically a third of that, so a ranking of metals is the calculation's, and may not hold in real contacts. The 25 electron barriers that were calculated at 0.6 eV or less, with 1.5 eV or more for holes, were 0.5 eV too low on average. About a fifth of the library was added after this comparison: most of its magnets, ordered alloys and semimetals, every crystal of over 24 atoms, and those with Pr, Nd or a noble gas. Eleven electron barriers with those metals, seven of them Cr's, were then 0.77 eV off, or 0.43 without Cr on BN, which was 2.2 eV too low. Three more were stopped unfinished.", "properties": {"electron barrier": {"bar": "missed, with an error in a change of substrate of 0.63 eV, against a bar of 0.40 and 1.31 for predicting no change", "least_change_taken_as_resolved": "0.65 eV"}, "hole barrier": {"bar": "missed, with an error in a change of substrate of 0.80 eV, against a bar of 0.40 and 1.71 for predicting no change", "least_change_taken_as_resolved": "0.8 eV"}}, "failed": {"a barrier's change between two metals on one substrate": "an error of 0.44 eV, against a bar of 0.40 and 0.38 for predicting no change", "work of separation": "an error in a change of 1.04 J/m², against a bar of 0.45 and 0.54 for predicting no change"}}, "warnings": ["Nothing tests how far the two crystals would react in time, or whether this interface could be grown. Other faces, endings or oxygen contents can give very different values."], "caution": "Some of these results are doubtful; see the notes after them.", "substrate": {"formula": "ZnGeP2", "space_group": "I-42d", "lattice_lengths_A": [5.432, 5.432, 10.681], "face": "(110)", "cells_in_the_ending": 1, "outer_planes_before_relaxing": "ZnGeP₂, ZnGeP₂ at 1.9 Å", "on_the_relaxed_bare_face": "each element's outermost atom lies at a depth of 0.0 Å for P, 0.7 Å for Zn and 0.7 Å for Ge", "hse06_gap_eV": 1.87, "r2scan_rvv10_gap_without_spin_orbit_coupling_eV": 1.39, "spin_orbit_coupling_included": true, "bare_ionisation_energy_eV": 5.69, "bare_electron_affinity_eV": 3.83}, "film": {"formula": "Ag", "space_group": "Fm-3m", "lattice_lengths_A": [4.083, 4.083, 4.083], "face": "(111)", "cells_in_the_ending": 1, "outer_planes_before_relaxing": "Ag, Ag at 2.4 Å", "note": "The lattice lengths are the unstrained crystal's, and the bare levels the strained film's.", "bare_work_function_eV": 4.46}, "fit": "11 cells of Ag(111) on 2 of ZnGeP₂(110), with [2-31] along [1-10], in 82.1 Å² and 151 atoms; the film is strained by +4.6% and −1.1% in the plane and −1.1% along its normal", "values": {"electron_barrier_eV": 1.2, "hole_barrier_eV": 0.66, "work_of_separation_J_per_m2": 1.41, "shortest_distance_across_A": 2.45, "interface_dipole_eV": -0.57}, "standard_errors": {}, "definitions": {"electron_barrier_eV": "The substrate's conduction edge less the Fermi level.", "hole_barrier_eV": "The Fermi level less the substrate's valence edge.", "work_of_separation_J_per_m2": "The energy to part the interface into two relaxed slabs, with the film still strained.", "shortest_distance_across_A": "The shortest distance between an atom of the substrate and one of the film.", "interface_dipole_eV": "How far joining raises the film's levels against the substrate's, from where a common vacuum level puts them."}, "search": ["the learned potential PET-MAD, with D3's dispersion, relaxed 32 placings, and has a work of separation of 1.45 J/m² for this one", "ZnGeP₂ ends, before relaxing and in one cell of its face, in ZnGeP₂, ZnGeP₂ at 1.9 Å"], "other_endings": [], "bonding": "shortest distance across 2.45 Å (Ag–P, the film's atom first); contacts within 1.17 times their covalent radii and 0.7 Å of both atoms' shortest: Ag–P 9.7 per nm² at 2.45–2.94 Å, Ag–Ge 3.7 per nm² at 2.50–2.84 Å, Ag–Zn 4.9 per nm² at 2.73–3.00 Å", "structure": {"cell_A": [[4.486, 6.237, 0.0], [-8.672, 6.237, 0.0], [0.0, 0.0, 46.08]], "symbols": "P Zn Ge P P Zn Ge P P Zn Ge P P Zn Ge P P Zn Ge P P Zn Ge P P Zn Ge P P Zn Ge P P Zn Ge P P Zn Ge P P Zn Ge P P Zn Ge P P Zn Ge P P Zn Ge P P Zn Ge P P Zn Ge P P Zn Ge P P Zn Ge P P Zn Ge P P Zn Ge P P Zn Ge P P Zn Ge P P Zn Ge P P Zn Ge P Ag Ag Ag Ag Ag Ag Ag Ag Ag Ag Ag Ag Ag Ag Ag Ag Ag Ag Ag Ag Ag Ag Ag Ag Ag Ag Ag Ag Ag Ag Ag Ag Ag Ag Ag Ag Ag Ag Ag Ag Ag Ag Ag Ag Ag Ag Ag Ag Ag Ag Ag Ag Ag Ag Ag", "substrate_atoms": 96, "positions_from_the_learned_potential_A": [[-5.49, 8.64, 6.54], [-1.38, 3.27, 7.25], [-5.65, 6.55, 7.27], [-1.11, 5.59, 6.78], [2.27, 5.44, 8.77], [-6.38, 9.32, 8.68], [4.45, 6.24, 8.77], [0.05, 2.34, 8.83], [-1.04, 5.46, 10.71], [-5.4, 6.23, 10.74], [-1.04, 3.13, 10.73], [-5.34, 8.59, 10.72], [0.05, 2.35, 12.63], [0.0, 0.0, 12.64], [-6.43, 9.36, 12.64], [2.27, 5.44, 12.66], [-5.35, 8.56, 14.55], [-1.05, 3.12, 14.56], [-5.38, 6.24, 14.56], [-1.0, 5.47, 14.58], [2.29, 5.47, 16.47], [-6.43, 9.36, 16.48], [0.0, 0.0, 16.48], [0.03, 2.33, 16.5], [-1.02, 5.44, 18.39], [-5.38, 6.24, 18.4], [-1.05, 3.12, 18.4], [-5.34, 8.59, 18.42], [0.05, 2.35, 20.31], [0.0, 0.0, 20.32], [-6.43, 9.36, 20.32], [2.27, 5.44, 20.34], [-5.35, 8.56, 22.23], [-1.05, 3.12, 22.24], [-5.38, 6.24, 22.24], [-1.0, 5.47, 22.26], [2.3, 5.47, 24.16], [2.23, 3.12, 24.15], [0.01, 0.01, 24.17], [0.02, 2.34, 24.18], [-1.0, 5.48, 26.08], [1.22, 6.28, 26.08], [-1.1, 3.14, 26.08], [-5.34, 8.54, 26.06], [0.02, 2.32, 27.92], [4.19, 6.24, 27.77], [-6.42, 9.29, 27.96], [2.03, 5.38, 28.11], [1.09, 8.64, 6.54], [-3.47, 9.51, 7.25], [0.93, 6.55, 7.27], [-7.69, 5.59, 6.78], [-4.31, 5.44, 8.77], [0.19, 9.32, 8.68], [-2.12, 6.24, 8.77], [-2.05, 8.58, 8.83], [-3.13, 11.7, 10.71], [1.18, 6.23, 10.74], [-3.14, 9.37, 10.73], [-3.25, 2.36, 10.72], [-2.05, 8.59, 12.63], [-2.09, 6.24, 12.64], [0.15, 9.36, 12.64], [-4.31, 5.44, 12.66], [1.22, 8.56, 14.55], [-3.14, 9.36, 14.56], [1.2, 6.24, 14.56], [-7.58, 5.47, 14.58], [-4.29, 5.47, 16.47], [0.15, 9.36, 16.48], [-2.09, 6.24, 16.48], [-2.06, 8.56, 16.5], [-3.11, 11.68, 18.39], [1.2, 6.24, 18.4], [-3.14, 9.36, 18.4], [-3.24, 2.35, 18.42], [-2.05, 8.59, 20.31], [-2.09, 6.24, 20.32], [0.15, 9.36, 20.32], [-4.31, 5.44, 20.34], [1.22, 8.56, 22.23], [-3.14, 9.36, 22.24], [1.2, 6.24, 22.24], [-7.58, 5.47, 22.26], [-4.3, 5.46, 24.16], [0.13, 9.36, 24.14], [-2.1, 6.23, 24.16], [-2.07, 8.56, 24.17], [-3.11, 11.67, 26.08], [-5.36, 6.21, 26.14], [-3.18, 9.34, 26.06], [-3.28, 2.37, 26.06], [-2.09, 8.73, 28.04], [-2.25, 6.36, 27.85], [-4.24, 3.06, 28.08], [-4.38, 5.42, 28.14], [-5.08, 10.76, 39.54], [2.38, 3.33, 37.22], [-4.71, 8.94, 34.91], [-5.07, 10.58, 32.61], [-6.2, 9.27, 30.45], [-6.76, 5.09, 39.54], [-3.5, 10.13, 37.22], [-1.91, 9.5, 34.91], [-2.34, 11.13, 32.59], [-3.47, 9.91, 30.0], [-5.92, 7.93, 39.54], [-7.14, 6.73, 37.22], [-5.56, 6.1, 34.91], [-5.93, 7.67, 32.65], [-7.19, 6.54, 30.23], [-0.32, 9.06, 39.54], [-1.54, 7.87, 37.22], [0.04, 7.24, 34.91], [-0.36, 8.88, 32.6], [-1.54, 7.58, 30.34], [-3.96, 5.66, 39.54], [-5.18, 4.46, 37.22], [-3.6, 3.83, 34.91], [-3.95, 5.49, 32.62], [-5.26, 4.38, 30.38], [-3.12, 8.49, 39.54], [-4.34, 7.3, 37.22], [-2.76, 6.67, 34.91], [-3.17, 8.33, 32.54], [-4.4, 7.1, 30.19], [1.64, 6.79, 39.54], [0.42, 5.6, 37.22], [2.0, 4.97, 34.91], [1.62, 6.63, 32.56], [0.41, 5.46, 30.12], [-2.0, 3.39, 39.54], [1.26, 8.43, 37.22], [-1.64, 1.57, 34.91], [-2.03, 3.21, 32.58], [1.22, 8.28, 30.25], [-1.16, 6.23, 39.54], [-2.38, 5.03, 37.22], [-0.8, 4.4, 34.91], [-1.14, 6.0, 32.56], [-2.38, 4.85, 30.21], [-0.05, 1.12, 39.54], [3.22, 6.16, 37.22], [-3.87, 11.77, 34.91], [-0.07, 0.97, 32.58], [3.24, 5.94, 30.31], [0.8, 3.96, 39.54], [-0.42, 2.76, 37.22], [1.16, 2.13, 34.91], [0.79, 3.8, 32.59], [-0.48, 2.67, 30.3]], "relaxed_positions_A": [[-5.49, 8.64, 6.54], [-1.38, 3.27, 7.25], [-5.65, 6.55, 7.27], [-1.11, 5.59, 6.78], [2.27, 5.44, 8.77], [-6.38, 9.32, 8.68], [4.45, 6.24, 8.77], [0.05, 2.34, 8.83], [-1.04, 5.46, 10.71], [-5.4, 6.23, 10.74], [-1.04, 3.13, 10.73], [-5.34, 8.59, 10.72], [0.05, 2.35, 12.63], [0.0, 0.0, 12.64], [-6.43, 9.36, 12.64], [2.27, 5.44, 12.66], [-5.35, 8.56, 14.55], [-1.05, 3.12, 14.56], [-5.38, 6.24, 14.56], [-1.0, 5.47, 14.58], [2.29, 5.47, 16.47], [-6.43, 9.36, 16.48], [0.0, 0.0, 16.48], [0.03, 2.33, 16.5], [-1.02, 5.44, 18.39], [-5.38, 6.24, 18.4], [-1.05, 3.12, 18.4], [-5.34, 8.59, 18.42], [0.05, 2.35, 20.31], [0.0, 0.0, 20.32], [-6.43, 9.36, 20.32], [2.27, 5.44, 20.34], [-5.35, 8.56, 22.23], [-1.05, 3.12, 22.24], [-5.38, 6.24, 22.24], [-1.0, 5.47, 22.26], [2.3, 5.47, 24.16], [2.23, 3.12, 24.15], [0.01, 0.02, 24.17], [0.02, 2.35, 24.19], [-1.0, 5.47, 26.08], [1.23, 6.28, 26.09], [-1.09, 3.13, 26.09], [-5.35, 8.55, 26.05], [0.05, 2.31, 27.94], [4.22, 6.22, 27.8], [-6.4, 9.31, 27.97], [2.03, 5.39, 28.13], [1.09, 8.64, 6.54], [-3.47, 9.51, 7.25], [0.93, 6.55, 7.27], [-7.69, 5.59, 6.78], [-4.31, 5.44, 8.77], [0.19, 9.32, 8.68], [-2.12, 6.24, 8.77], [-2.05, 8.58, 8.83], [-3.13, 11.7, 10.71], [1.18, 6.23, 10.74], [-3.14, 9.37, 10.73], [-3.25, 2.36, 10.72], [-2.05, 8.59, 12.63], [-2.09, 6.24, 12.64], [0.15, 9.36, 12.64], [-4.31, 5.44, 12.66], [1.22, 8.56, 14.55], [-3.14, 9.36, 14.56], [1.2, 6.24, 14.56], [-7.58, 5.47, 14.58], [-4.29, 5.47, 16.47], [0.15, 9.36, 16.48], [-2.09, 6.24, 16.48], [-2.06, 8.56, 16.5], [-3.11, 11.68, 18.39], [1.2, 6.24, 18.4], [-3.14, 9.36, 18.4], [-3.24, 2.35, 18.42], [-2.05, 8.59, 20.31], [-2.09, 6.24, 20.32], [0.15, 9.36, 20.32], [-4.31, 5.44, 20.34], [1.22, 8.56, 22.23], [-3.14, 9.36, 22.24], [1.2, 6.24, 22.24], [-7.58, 5.47, 22.26], [-4.3, 5.47, 24.16], [0.13, 9.36, 24.14], [-2.1, 6.24, 24.17], [-2.07, 8.56, 24.17], [-3.11, 11.66, 26.08], [-5.36, 6.21, 26.14], [-3.18, 9.33, 26.06], [-3.27, 2.37, 26.07], [-2.08, 8.73, 28.04], [-2.23, 6.35, 27.87], [-4.25, 3.08, 28.08], [-4.36, 5.44, 28.15], [-5.08, 10.77, 39.52], [2.37, 3.34, 37.2], [-4.72, 8.94, 34.89], [-5.08, 10.57, 32.61], [-6.2, 9.24, 30.45], [-6.76, 5.1, 39.52], [-3.5, 10.14, 37.2], [-1.92, 9.51, 34.89], [-2.35, 11.12, 32.58], [-3.47, 9.9, 30.02], [-5.92, 7.93, 39.52], [-7.14, 6.74, 37.2], [-5.56, 6.11, 34.89], [-5.93, 7.67, 32.64], [-7.2, 6.51, 30.22], [-0.32, 9.07, 39.52], [-1.54, 7.87, 37.2], [0.04, 7.24, 34.89], [-0.36, 8.88, 32.6], [-1.55, 7.59, 30.35], [-3.96, 5.67, 39.52], [-5.18, 4.47, 37.2], [-3.6, 3.84, 34.89], [-3.96, 5.48, 32.61], [-5.26, 4.37, 30.4], [-3.12, 8.5, 39.52], [-4.34, 7.31, 37.2], [-2.76, 6.68, 34.89], [-3.17, 8.32, 32.54], [-4.4, 7.09, 30.21], [1.64, 6.8, 39.52], [0.42, 5.6, 37.2], [2.0, 4.97, 34.89], [1.62, 6.62, 32.56], [0.4, 5.46, 30.12], [-2.01, 3.4, 39.52], [1.26, 8.44, 37.2], [-1.64, 1.57, 34.89], [-2.03, 3.2, 32.58], [1.21, 8.28, 30.25], [-1.16, 6.23, 39.52], [-2.38, 5.04, 37.2], [-0.8, 4.41, 34.89], [-1.15, 5.99, 32.56], [-2.37, 4.86, 30.23], [-0.05, 1.13, 39.52], [3.22, 6.17, 37.2], [-3.87, 11.78, 34.89], [-0.07, 0.97, 32.56], [3.24, 5.94, 30.33], [0.79, 3.96, 39.52], [-0.43, 2.77, 37.2], [1.16, 2.14, 34.89], [0.79, 3.79, 32.58], [-0.49, 2.67, 30.3]], "largest_force_eV_per_A": 0.02}, "notes_on_the_results": {"known_limit": "Against measurements of liquid metals on crystals with a gap, this method's works of separation did worse than predicting no change. They are those of ideal, clean faces, and can be many times the measured ones, above all on diamond, SiC and nitrides. Our DFT code often warns that a k-mesh, which is shifted off Γ, lacks the crystal's symmetry. For 107 bulk crystals with that warning, the HSE06 gaps were within 0.1 eV of VASP's. Its effect on the slabs is untested. "}, "run_times": ["structure search with the learned potential PET-MAD and D3 (151 atoms): 281 s on 16 vCPUs (AMD EPYC).", "r²SCAN+rVV10 potentials and edges of a bulk crystal in our DFT code (8 atoms): 5 s on 16 vCPUs (AMD EPYC).", "HSE06 band edges of a bulk crystal in our DFT code (8 atoms): 21 s on 16 vCPUs (AMD EPYC).", "r²SCAN+rVV10 relaxation of a slab in our DFT code, 3 runs (55 to 151 atoms): 78 to 203 s each on 16 vCPUs (AMD EPYC, Intel Xeon).", "r²SCAN+rVV10 single point of a slab in our DFT code (151 atoms): 254 s on 60 vCPUs (Intel Xeon).", "r²SCAN+rVV10 single point of a slab in our DFT code, 2 runs (55 to 96 atoms): 108 to 130 s each on 16 vCPUs (Intel Xeon)."]}